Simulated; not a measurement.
{"formula": "CuAl3Se5", "space_group": "P1", "property": "effective masses", "method": {"name": "r²SCAN without spin–orbit coupling or phonons, as the bare bands' conductivity masses, averaged over each edge's carriers at 300 K", "program": "The DFT code and BoltzTraP2 26.3.1", "known_error": "In our tests against HSE06 with spin–orbit coupling, r²SCAN's mean masses were 8% off for the electrons of 12 semiconductors and 13% off for the holes of nine, which were mostly too light."}, "notes": ["A carrier's mass is the harmonic mean over directions.", "The distance to the next band is the least at one k-point, among the states within 0.1 eV of the edge.", "The remaining notes are on the crystal's structure and ground state.", "r²SCAN puts Cu's and Ag's filled d levels too high, so such a compound's gap is typically 0.6 to 1.1 eV too narrow, and can close."], "structure": {"cell": {"a": 5.534, "b": 6.728, "c": 6.799, "alpha": 79.7, "beta": 65.99, "gamma": 65.78}, "sites": [["Cu", "1a", 0, 0, 0], ["Al", "1a", 0.2342, 0.2025, 0.4084], ["Al", "1a", 0.6225, 0.5901, 0.1995], ["Al", "1a", 0.7956, 0.8021, 0.6193], ["Se", "1a", 0.1613, 0.9018, 0.3084], ["Se", "1a", 0.3631, 0.1087, 0.713], ["Se", "1a", 0.5522, 0.3072, 0.0952], ["Se", "1a", 0.7592, 0.4923, 0.5127], ["Se", "1a", 0.97, 0.6861, 0.9027]], "relaxed_in": "r²SCAN", "starting_structure": "a guess, made by putting other elements into another crystal's structure, and relaxing or resizing it with learned potentials"}, "values": {"electron_mass_mₑ": 0.21, "electron_masses_by_direction_mₑ": {"at 21° from the normal to the ac plane": 0.2, "at 6° from a": 0.21, "at 21° from the normal to the ab plane": 0.23}, "electron_density_of_states_mass_mₑ": 0.21, "effective_density_of_conduction_states_at_300_K_per_cm3": 2.4e+18, "conduction_bottom_at": "Γ", "distance_to_the_next_conduction_band_eV": 1.46, "hole_mass_mₑ": 2.0, "hole_masses_by_direction_mₑ": {"at 16° from the normal to the ac plane": 0.97, "at 7° from a": 2.7, "at 16° from the normal to the ab plane": 9.7}, "hole_density_of_states_mass_mₑ": 3.6, "effective_density_of_valence_states_at_300_K_per_cm3": 1.7e+20, "valence_top_at": "Γ", "distance_to_the_next_valence_band_eV": 0.07}, "ground_state": {"method": "r²SCAN", "program": "dft", "energy_above_hull_meV_per_atom": 2, "magnetic_order": "none"}, "run_times": {"this_property": ["r²SCAN single point with band energies, 5 runs (9 atoms, 48 k-points): from 15 s (bands at 148 k-points) to 22 s (bands at 320 k-points) on 16 vCPUs (AMD EPYC), summing to 96 s.", "BoltzTraP2, band interpolation and Boltzmann transport (9 atoms, 4 bands, 680 irreducible k-points): 12 s on 4 vCPUs (AMD EPYC).", "Together these used 26 vCPU-minutes."]}}